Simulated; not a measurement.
{"formula": "Cu2HfS3", "space_group": "P2_1/m", "property": "elastic stiffness", "method": {"name": "r²SCAN, from the stresses under strains of about 1% with the atoms relaxed, at 0 K", "program": "dft", "known_error": "In our tests of r²SCAN on semiconductors and insulators without moments, the bulk modulus was typically 6% from the measured one (167 crystals), and the shear modulus 4%, mostly too high (57)."}, "notes": ["The constants are the independent ones, in Voigt's notation, with x along a and y in the plane of a and b.", "The first three moduli are a polycrystal's, as Hill's means of Reuss's and Voigt's bounds, and they give the sound speeds and the Debye temperature. The hydrostatic bulk modulus is a single crystal's, in the limit of zero pressure. The minimum conductivity is Cahill's estimate of what vibrations alone would carry in the same solid fully disordered, at high temperature, and isn't the crystal's.", "An elastically stable crystal can still have unstable vibrations.", "The values leave out spin–orbit coupling.", "The remaining notes are on the crystal's structure and ground state.", "r²SCAN puts Cu's and Ag's filled d levels too high, so such a compound's gap is typically 0.6 to 1.1 eV too narrow, and can close."], "values": {"bulk_modulus_GPa": 59.1, "shear_modulus_GPa": 27.1, "young_modulus_GPa": 70.4, "poisson_ratio": 0.3, "elastically_stable": true, "elastic_constants_GPa": {"C11": 93.2, "C12": 37.0, "C13": 21.7, "C22": 130, "C23": 38.2, "C33": 124, "C44": 31.5, "C55": 14.3, "C66": 19.3, "C15": 0.3, "C25": 3.2, "C35": -2.4, "C46": 2.4}, "density_g_per_cm3": 5.84, "hydrostatic_bulk_modulus_GPa": 58.0, "bulk_modulus_bounds_GPa": [58.0, 60.2], "shear_modulus_bounds_GPa": [24.4, 29.7], "universal_anisotropy_index": 1.1, "bulk_over_shear_modulus": 2.18, "young_moduli_along_x_y_z_GPa": [81.7, 107, 111], "linear_compressibilities_along_x_y_z_per_TPa": [7.94, 3.81, 5.49], "longitudinal_sound_speed_km_per_s": 4.04, "transverse_sound_speed_km_per_s": 2.15, "mean_sound_speed_km_per_s": 2.4, "debye_temperature_K": 268, "minimum_lattice_thermal_conductivity_W_per_m_K": 0.65}, "structure": {"cell": {"a": 6.153, "b": 3.68, "c": 10.117, "beta": 94.22}, "sites": [["Cu", "2e", 0.0537, 0.25, 0.413], ["Cu", "2e", 0.6433, 0.25, 0.2571], ["Hf", "2e", 0.9876, 0.25, 0.8285], ["S", "2e", 0.2062, 0.25, 0.627], ["S", "2e", 0.2773, 0.25, 0.2483], ["S", "2e", 0.7803, 0.25, 0.0539]], "relaxed_in": "r²SCAN", "starting_structure": "a guess, made by putting other elements into another crystal's structure, and relaxing or resizing it with learned potentials"}, "ground_state": {"method": "r²SCAN", "program": "dft", "energy_above_hull_meV_per_atom": 0, "magnetic_order": "none"}, "run_times": {"this_property": ["r²SCAN relaxation in a fixed cell for the elastic constants, 9 runs (12 atoms, 224 k-points): from 20 s (3 steps) to 66 s (5 steps) on 16 vCPUs (AMD EPYC), summing to 5.8 min.", "r²SCAN single point for the elastic constants (12 atoms, 224 k-points): 12 s on 16 vCPUs (AMD EPYC).", "Together these used 96 vCPU-minutes."]}}